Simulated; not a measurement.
{"property": "nucleation of a metal on a surface: a small cluster, flat against heaped", "metal": "W", "atoms": 6, "substrate": "bare tetragonal W₂N(001), of the β-Mo₂N type", "series": ["W clusters on bare tetragonal W₂N(001), of the β-Mo₂N type, by the number of atoms", "Clusters of 6 atoms on bare tetragonal W₂N(001), of the β-Mo₂N type, by the metal", "Clusters of 6 W atoms, by the substrate"], "slab": "The slab was cut from the bulk crystal, with 4 atomic layers. The lowest 2 are held at the bulk's places. Its cell has 96 atoms. This ordered crystal is a model of the cubic phase, whose N atoms are disordered. So a structure in which the slab's atoms have moved far can count some of that gain as binding.", "method": "Plane-wave PAW DFT, with a dipole correction, a 3×3 k-mesh and 0.15 eV of Gaussian smearing, from which the energies are extrapolated to none. PBEsol (cutoff 510 eV) chose the structures. r²SCAN+rVV10 (510 eV) and RPBE (510 eV) relaxed those again wherever they give a value, with no wider search. All are on r²SCAN+rVV10's lattice. In the DFT code each final energy had a search for lower electronic states with collinear spins, which doesn't try every magnetic order. There is no spin–orbit, zero-point or thermal term, and no vibrations were calculated. The free atom is in each method's lowest state, which needn't be the real atom's.", "search": "The learned potentials PET-MAD-S v1.6.0 and PET-OMat-S v1.0.0 (with D3) and a third one relaxed 530 random, grown and altered starts, and any that split or came within 4.3 Å of its periodic image was dropped. PBEsol at 450 eV on a 2×2 k-mesh shifted off Γ began to relax 27 of their low structures, and went on with 10, of which 3 had the full settings. A potential also chose some of the relaxations' steps, but every structure here ends on DFT's own forces (at most 0.06 eV/Å, or 0.08 in the other relaxed methods).", "definitions": "A cluster is heaped if an atom sits on top of others, or stands over 1.2 Å above one and clearly further from the slab, so an upright one counts. Any other is called flat, and can be tilted, puckered or even three-dimensional. Either may be a saddle. One under which a bond of the slab has parted counts apart, as reacted. Reactions, alloying and defects weren't searched for. But for their difference, the energies are of the lower of flat and heaped, and a positive binding is a gain.", "known_errors": "This method missed our own marks against measurements. In r²SCAN+rVV10, dimers' binding on metals had a median error of 47% (0.09 eV; always guessing the measured median gives 34%), too strong in 6 of 14, with the right sign in 10 of 11 changes over 0.1 eV. Lone atoms' binding, nearly all on metals, had a median error of 26% (0.53 eV; always guessing the measured median gives 15%), too strong in 21 of 26, with the right sign in 48 of 62 changes over 0.1 eV. Whether the flat cluster of six is the lower gave the observed wetting in 50 of 59 pairs, and wrongly said 'wets' in 9 and 'does not wet' in 0, while guessing that metals alone are wetted gets 50. No nitride, silica or passivated face was among these. A search of twice the effort from another seed, on 25 random pairs of this sort, ended over 0.1 eV lower for 8 of 129 structures and as much higher for 1 (by at most 1.2 eV, or 11% of that one's binding against free atoms). It found 6 forms that the first hadn't, and missed 3. With a denser mesh (and a metal one layer thicker) or a wider sheet, the binding per atom of 12 clusters of four against free atoms moved by at most 0.09 eV (2%). Heaped less flat moved by at most 0.11 eV (10% of its mean size), but for one case whose new search missed the lowest heap, by 2.0 eV.", "doubts": ["Some of these results are doubtful; see the notes after them."], "energies_eV": {"heaped less flat, for the whole cluster (positive if flat is lower)": {"PBEsol": -0.12, "r²SCAN+rVV10": -0.03, "RPBE": -0.41}, "binding per atom, against lone adatoms": {"PBEsol": 0.97, "r²SCAN+rVV10": 1.0, "RPBE": 0.97}, "binding of the last atom, against a lone adatom": {"PBEsol": 1.33, "r²SCAN+rVV10": 1.36, "RPBE": 1.29}, "energy per atom over the bulk metal": {"PBEsol": 1.51, "r²SCAN+rVV10": 1.55, "RPBE": 1.52}, "binding per atom, against free atoms": {"PBEsol": 7.63, "r²SCAN+rVV10": 6.8, "RPBE": 6.14}, "binding against two clusters, of 4 and 2 atoms": {"PBEsol": 2.16, "r²SCAN+rVV10": 2.03, "RPBE": 2.52}, "binding against two clusters, of 3 and 3 atoms": {"PBEsol": 1.98, "r²SCAN+rVV10": 1.84, "RPBE": 2.38}}, "agreement_on_the_sign": {"heaped less flat, for the whole cluster (positive if flat is lower)": "too close to tell, as a value is within 0.05 eV of zero", "binding per atom, against lone adatoms": "all 3 methods agree"}, "reacted_over_the_lowest_intact_in_PBEsol_eV": -4.21, "structures_in_PBEsol": {"surface_cell_ang": [[12.1, 0.0], [0.0, 12.1]], "flat": {"shape": "planar", "raised_atoms": 0, "distances_between_neighbours_ang": [2.54, 2.54, 2.69, 2.71, 2.8, 2.8], "each_atom's_nearest_in_the_slab_ang": ["N 1.99", "N 1.99", "W 2.50, W 2.52, W 2.76", "W 2.50, W 2.53, W 2.73, W 2.80", "W 2.54, W 2.64, W 2.69", "W 2.57, W 2.63, W 2.68"], "heights_over_the_clean_slab's_highest_atom_but_H_ang": [1.52, 1.53, 1.33, 1.29, 1.41, 1.39], "largest_move_of_a_slab_atom_but_H_ang": 0.47, "bader_charge_e": 0.2, "atoms'_Hirshfeld_moments_muB": [0.0, 0.0, 0.0, 0.0, 0.0, 0.0], "moment_of_the_cell_muB": 0.0, "work_function_eV": 4.24, "binding_within_the_cluster_lifted_off_and_frozen_eV": 17.64, "binding_of_that_frozen_cluster_to_the_slab_eV": 28.04, "distance_to_its_periodic_image_ang": 4.8, "atoms_from_its_middle_ang": ["W -1.28 1.50 0.10", "W 1.29 -1.51 0.12", "W 1.49 -4.18 -0.08", "W -1.50 4.19 -0.12", "W -1.24 -1.30 0.00", "W 1.24 1.29 -0.02"], "nearest_slab_atoms_ang": ["N -1.69 1.39 -1.84", "N 1.65 -1.42 -1.84", "W 0.30 3.21 -1.55", "W -0.28 -3.20 -1.56", "W 3.02 -3.03 -1.71", "W -3.05 2.99 -1.71", "W -0.02 -0.02 -1.83", "W 3.07 0.14 -1.61", "W -3.07 -0.18 -1.61", "W -3.02 5.89 -1.63", "W 2.99 -5.91 -1.63", "W -0.01 6.06 -1.59", "W 3.08 2.98 -1.66", "W -3.07 -3.01 -1.67", "W -1.52 4.50 -3.40", "W 1.49 -4.54 -3.42"]}, "heaped": {"shape": "three-dimensional", "raised_atoms": 1, "distances_between_neighbours_ang": [2.48, 2.5, 2.51, 2.58, 2.61, 2.62, 2.64, 2.71, 2.75], "each_atom's_nearest_in_the_slab_ang": ["W 2.64, W 2.69, W 2.71, W 2.88", "W 2.60, W 2.74, W 2.75", "N 2.05", "N 2.02", "W 2.49, W 2.50, W 2.73", "W 3.72"], "heights_over_the_clean_slab's_highest_atom_but_H_ang": [1.38, 1.54, 1.71, 1.55, 1.34, 3.3], "largest_move_of_a_slab_atom_but_H_ang": 0.48, "bader_charge_e": 0.5, "atoms'_Hirshfeld_moments_muB": [0.0, 0.0, 0.0, 0.0, 0.0, 0.0], "moment_of_the_cell_muB": 0.0, "work_function_eV": 4.08, "binding_within_the_cluster_lifted_off_and_frozen_eV": 24.37, "binding_of_that_frozen_cluster_to_the_slab_eV": 21.43, "distance_to_its_periodic_image_ang": 6.7, "atoms_from_its_middle_ang": ["W 1.58 0.60 -0.42", "W -0.98 -2.07 -0.26", "W 1.52 -1.99 -0.09", "W -1.04 0.68 -0.25", "W -1.29 3.37 -0.46", "W 0.21 -0.60 1.49"], "nearest_slab_atoms_ang": ["N -1.42 0.56 -2.24", "N 1.84 -2.40 -2.07", "W -2.75 2.20 -2.10", "W 0.51 2.47 -1.95", "W 0.21 -0.86 -2.22", "W 3.35 -0.70 -2.00", "W -2.72 5.11 -2.02", "W -2.82 -0.98 -1.97", "W 0.17 -3.86 -2.00", "W 3.34 2.18 -2.06", "W 0.23 5.26 -2.08", "W -2.71 -3.82 -2.05", "W 3.31 -3.88 -2.15", "W -1.22 3.74 -3.81", "N -4.35 3.75 -1.88"]}, "reacted": {"shape": "planar", "distances_between_neighbours_ang": [2.59, 2.59, 2.59, 2.59, 3.17, 3.17, 3.17, 3.17], "each_atom's_nearest_in_the_slab_ang": ["N 1.95", "W 2.74, W 2.81, W 3.13, W 3.13", "N 1.95", "N 1.95", "N 1.95", "W 2.48, W 2.59, W 2.59, W 2.59"], "heights_over_the_clean_slab's_highest_atom_but_H_ang": [1.35, 1.69, 1.35, 1.38, 1.38, 1.16], "slab_bonds_parted": {"N–W": 12}, "largest_move_of_a_slab_atom_but_H_ang": 1.85, "bader_charge_e": 1.16, "atoms'_Hirshfeld_moments_muB": [0.0, 0.0, 0.0, 0.0, 0.0, 0.0], "moment_of_the_cell_muB": 0.0, "work_function_eV": 4.42, "distance_to_its_periodic_image_ang": 7.0, "atoms_from_its_middle_ang": ["W 2.09 0.79 -0.03", "W -0.46 0.46 0.31", "W -0.79 -2.09 -0.03", "W -0.18 3.01 -0.01", "W -3.01 0.18 -0.01", "W 2.36 -2.36 -0.23"], "nearest_slab_atoms_ang": ["N -0.47 4.92 -0.29", "N -4.92 0.47 -0.29", "N -0.60 -4.01 -0.28", "N 4.01 0.60 -0.28", "W -2.06 -1.08 -1.90", "W 1.08 2.06 -1.90", "W 0.91 -0.91 -1.64", "W -1.93 1.93 -1.58", "W 4.09 -0.95 -1.54", "W 0.95 -4.09 -1.54", "W 3.92 -3.92 -1.58", "W 1.02 5.09 -1.60", "W -5.09 -1.02 -1.60", "W -2.07 -4.13 -1.62", "W 4.13 2.07 -1.62", "W -5.01 1.92 -1.64", "W -1.92 5.01 -1.64", "W 2.53 -2.53 -3.41"]}}, "lone_adatom": {"binding_against_the_free_atom_eV": {"PBEsol": 6.66, "r²SCAN+rVV10": 5.8, "RPBE": 5.16}, "in_PBEsol": {"each_atom's_nearest_in_the_slab_ang": ["W 2.53, W 2.53, W 2.60, W 2.60"], "heights_over_the_clean_slab's_highest_atom_but_H_ang": [1.24], "largest_move_of_a_slab_atom_but_H_ang": 0.12, "bader_charge_e": -0.14, "atoms'_Hirshfeld_moments_muB": [0.0], "moment_of_the_cell_muB": 0.0, "work_function_eV": 3.82}}, "free_atom's_unpaired_electrons": {"PBEsol": 6.0, "r²SCAN+rVV10": 6.0, "RPBE": 6.0}, "bulk_metal_cohesive_energy_eV": {"PBEsol": 9.14, "r²SCAN+rVV10": 8.35, "RPBE": 7.66}, "clean_slab_in_PBEsol": {"work_function_eV": 4.0}, "other_runs": "Those of the lone adatom, the clean slab and the other references are in this pair's record of two atoms, and each smaller cluster's in its own.", "notes_on_the_results": {"doubts": ["With 6 W a learned potential gave a lower structure that came too near its periodic image, such as an endless chain, so a larger cell may hold a lower and longer shape.", "With 1, 2, 3, 4, 5 and 6 W a reacted structure lies lower in PBEsol, so the intact ones that the energies use are only metastable.", "The program questioned the state or energy of the flat cluster in RPBE (unconfirmed_state).", "The clean slab is magnetic in r²SCAN+rVV10, which may be an artefact, and the energies there include whatever of that magnetism the metal quenches."]}, "run_times": ["relaxations with a learned potential, and not DFT, 5 runs (102 atoms): 1 to 20 s each on one shared H100.", "search for a cluster's structures on the learned potential PET-MAD-S v1.6.0 (102 atoms): 614 s on 8 vCPUs (Intel Xeon).", "search for a cluster's structures on the learned potential PET-OMat-S v1.0.0 (102 atoms): 660 s on 8 vCPUs (Intel Xeon).", "PBEsol points of a first look at a cluster, in the DFT code, 10 runs (102 atoms): 107 to 1,082 s each on 16 vCPUs (AMD EPYC, Intel Xeon).", "PBEsol points of a first look at a cluster (first steps chosen on PET-MAD-S v1.6.0, corrected to them), in the DFT code, 10 runs (102 atoms): 145 to 967 s each on 16 vCPUs (AMD EPYC, Intel Xeon).", "PBEsol points of a first look at a cluster (first steps chosen on PET-OMat-S v1.0.0, corrected to them), in the DFT code, 7 runs (102 atoms): 140 to 1,162 s each on 16 vCPUs (AMD EPYC, Intel Xeon).", "PBEsol points that relax a cluster (first steps chosen on PET-OMat-S v1.0.0, corrected to them), in the DFT code, 4 runs (102 atoms): 329 to 992 s each on 8 vCPUs (AMD EPYC, Intel Xeon).", "PBEsol points that relax a cluster (first steps chosen on PET-MAD-S v1.6.0, corrected to them), in the DFT code, 5 runs (102 atoms): 133 to 419 s each on 8 vCPUs (AMD EPYC, Intel Xeon).", "PBEsol points that relax a cluster, in the DFT code (102 atoms): 182 s on 8 vCPUs (AMD EPYC).", "PBEsol points that relax a cluster, with the search for lower states, in the DFT code (102 atoms): 1,172 s on 32 vCPUs (Intel Xeon).", "PBEsol points that relax a cluster, with the search for lower states (first steps chosen on PET-MAD-S v1.6.0, corrected to them), in the DFT code (102 atoms): 822 s on 32 vCPUs (AMD EPYC).", "PBEsol points that relax a cluster, with the search for lower states (first steps chosen on PET-OMat-S v1.0.0, corrected to them), in the DFT code (102 atoms): 610 s on 32 vCPUs (Intel Xeon).", "r²SCAN+rVV10 points that relax a cluster, with the search for lower states, in the DFT code (102 atoms): 4,494 s on 32 vCPUs (AMD EPYC 9755).", "RPBE points that relax a cluster, with the search for lower states, in the DFT code (102 atoms): 5,044 s on 32 vCPUs (AMD EPYC 9755).", "PBEsol single points of a cluster lifted off its slab, with the search for lower states, in the DFT code, 2 runs (6 atoms): 118 to 161 s each on 8 vCPUs (AMD EPYC 9755, Intel Xeon).", "r²SCAN+rVV10 points that relax a cluster, with the search for lower states (first steps chosen on PET-MAD-S v1.6.0, corrected to them), in the DFT code (102 atoms): 2,821 s on 32 vCPUs (Intel Xeon).", "RPBE points that relax a cluster, with the search for lower states (first steps chosen on PET-MAD-S v1.6.0, corrected to them), in the DFT code (102 atoms): 578 s on 32 vCPUs (AMD EPYC)."]}